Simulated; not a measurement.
{"series": "Interstitials at the intrinsic stacking fault on (1 1 1) in zinc-blende ZnTe", "what_changes": "the guest", "about": "These values are gathered from the members' own records, and the series may have further members that aren't given here. A pair of members is compared in the methods that have both. The methods disagree on it if two put it in opposite orders, each by more than any stated margin, and it's otherwise too close to tell if one is within that margin. Signs are counted likewise. A percentage is null where the mean size is within the margin. Agreement between methods doesn't show that they're right.", "quantities": [{"quantity": "the segregation energy on the lowest site found in the fault's own layers, in eV", "methods_and_checks": [{"for": ["interstitial H, at a charge of +1", "interstitial Li, at a charge of +1", "interstitial Na, at a charge of +1", "interstitial Cu, at a charge of +1"], "about": "Each energy is against a site far from the fault, and is negative where the fault binds the guest. The fault is polar: in r²SCAN an electron's potential energy steps by −0.018 eV across it, as the height rises towards the cation face. So a positive guest lies 0.018 eV higher anywhere above the fault, until free carriers screen the step. Its energies are shifted to count from the crystal on the other side, with the repeated cell's own field taken out. Every method takes r²SCAN's step, so they agree more than they otherwise would. r²SCAN relaxed a member in the DFT code, with plane waves and PAW, and any other functional is a single point on that structure, scaled to its own volume but for HSE06 and TASK. No segregation energy has been checked against a measurement."}, {"for": ["interstitial He, neutral"], "about": "Each energy is against a site far from the fault, and is negative where the fault binds the guest. r²SCAN relaxed a member in the DFT code, with plane waves and PAW, and any other functional is a single point on that structure, scaled to its own volume but for HSE06 and TASK. No segregation energy has been checked against a measurement."}], "members": [{"member": "interstitial H, at a charge of +1", "r2SCAN": -0.015, "HSE06": -0.019, "PBEsol": -0.017}, {"member": "interstitial He, neutral", "r2SCAN": -0.099, "HSE06": -0.098, "PBEsol": -0.099}, {"member": "interstitial Li, at a charge of +1", "r2SCAN": -0.035, "HSE06": -0.032, "PBEsol": -0.022}, {"member": "interstitial Na, at a charge of +1", "r2SCAN": -0.191, "HSE06": -0.193, "PBEsol": -0.193}, {"member": "interstitial Cu, at a charge of +1", "r2SCAN": -0.05, "HSE06": -0.033, "PBEsol": -0.048}], "agreement": {"margin": 0.01, "all methods": {"on_each_member's_sign": {"agree": 5, "disagree": 0}, "on_each_pair's_order": {"agree": 8, "disagree": 0, "too_close_to_tell": 2}}, "HSE06 against r2SCAN": {"on_each_member's_sign": {"agree": 5, "disagree": 0}, "on_each_pair's_order": {"agree": 9, "disagree": 0, "too_close_to_tell": 1}, "mean_difference": 0.003, "mean_absolute_difference_as_percent_of_the_mean_size": 6.9, "mean_absolute_difference_in_changes_between_members_as_percent_of_their_mean_size": 11.3}, "PBEsol against r2SCAN": {"on_each_member's_sign": {"agree": 5, "disagree": 0}, "on_each_pair's_order": {"agree": 9, "disagree": 0, "too_close_to_tell": 1}, "mean_difference": 0.0022, "mean_absolute_difference_as_percent_of_the_mean_size": 4.9, "mean_absolute_difference_in_changes_between_members_as_percent_of_their_mean_size": 8.2}}}]}